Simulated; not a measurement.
{"formula": "Ba5GeSb2", "space_group": "Pnma", "property": "Bader charges", "method": {"name": "r²SCAN+rVV10, with Bader's analysis of the density", "program": "our DFT code", "known_error": "In our tests on over 100 crystals, our DFT code's and VASP's mean charges of an element differed by 0.01 e in the median, and by about 0.3 e at most, in perchlorates, where our DFT code's match a calculation with all the electrons."}, "notes": ["Sites are numbered by element in the order of the structure's list, and are given only where an element's atoms differ by 0.05 e or more.", "A Bader charge is not an oxidation state: in a salt it's usually smaller, and in an alloy it also counts how the atoms share the space.", "Our own script averages the atoms' charges, and gives any maximum of the density on a bond between two like atoms of a non-metal or metalloid to those atoms.", "The values leave out spin–orbit coupling.", "The remaining notes are on the crystal's structure and ground state.", "Without spin–orbit coupling, a narrow gap in r²SCAN+rVV10 of a compound of Sb, Te, Hg or Tl can be too wide as well as too narrow."], "values": {"mean_charges_e": {"Ba": 1.17, "Ge": -2.05, "Sb": -1.91}, "charges_of_unlike_sites_e": {"Ba1": 1.15, "Ba2": 1.23, "Ba3": 1.2, "Ba4": 1.14}, "mean_basin_volumes_Å3": {"Ba": 32.5, "Ge": 48.1, "Sb": 57.0}}, "structure": {"cell": {"a": 14.012, "b": 10.415, "c": 8.897}, "sites": [["Ba", "4c", 0.0003, 0.25, 0.0561], ["Ba", "4c", 0.2165, 0.25, 0.3283], ["Ba", "4c", 0.2988, 0.25, 0.8497], ["Ba", "8d", 0.0759, 0.0264, 0.6827], ["Ge", "4c", 0.4885, 0.25, 0.0594], ["Sb", "8d", 0.1686, 0.5058, 0.0618]], "relaxed_in": "r²SCAN+rVV10", "starting_structure": "a guess, made by putting other elements into another crystal's structure, and relaxing or resizing it with learned potentials"}, "ground_state": {"method": "r²SCAN+rVV10", "program": "our DFT code", "energy_above_hull_meV_per_atom": 0, "magnetic_order": "none"}, "run_times": {"this_property": ["Our DFT code, r²SCAN+rVV10 single point with Bader charges (32 atoms, 36 k-points): 55 s on 16 vCPUs (AMD EPYC)."]}}